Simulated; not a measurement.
{"material": "amorphous Si₅₈Mg₃₇Ti₅ oxide", "family": "silicate, aluminate and oxynitride glasses", "design": {"Al": 0, "Mg": 37, "Sr": 0, "La": 0, "Y": 0, "Sc": 0, "Ta": 0, "Ti": 5, "nitrogen": 0}, "nominal_atomic_percent": {"Si": 22.05, "Mg": 14.07, "Ti": 1.9, "O": 61.98}, "method": "One small cell of this glass, which a learned potential quenched from the melt. r²SCAN in the DFT code relaxed the atoms without spin, in a cell whose volume the potential had set, and HSE06 was run on the result. A gap lies between a cell's highest filled and lowest empty levels at Γ, so tail and defect states count. The formation energy is from the elements' crystals and O₂ and N₂ molecules, with no correction. The quench is many orders of magnitude faster than any real melt's, and the glass has no hydrogen or pores, so a deposited film may be denser or lighter. This composition may crystallise or unmix when it is really melted.", "check_against_measurements": "None of these values has been checked against measurements.", "atoms_in_the_cell": {"Mg": 11, "O": 49, "Si": 17, "Ti": 2}, "shows_crystalline_order": false, "formation_energy_ev_per_atom": -2.924, "r2scan_gap_ev": 2.875, "hse06_gap_ev": 4.257, "relaxation": {"converged": true, "steps": 6, "energy_change_ev": -0.111, "largest_force_left_ev_per_angstrom": 0.041}, "structure_from_the_learned_potential": {"cubic_cell_side_angstrom": 10.175, "positions_angstrom": {"Mg": [[2.166, 3.961, 1.192], [6.65, 7.002, 6.69], [1.41, 9.274, 6.408], [1.65, 2.685, 4.34], [5.636, 8.456, 0.75], [5.466, 4.067, 1.147], [7.059, 0.256, 6.591], [9.784, 6.188, 5.096], [7.712, 8.392, 3.655], [3.668, 1.208, 1.906], [8.067, 4.425, 6.999]], "O": [[5.49, 6.784, 9.999], [0.173, 0.649, 6.159], [6.082, 5.108, 6.846], [8.313, 1.571, 0.498], [8.3, 0.428, 8.305], [4.012, 9.549, 1.093], [3.851, 5.922, 8.062], [4.256, 6.128, 3.244], [8.872, 4.327, 5.158], [2.37, 4.22, 3.298], [3.774, 4.865, 0.42], [7.252, 2.395, 4.16], [8.955, 9.865, 2.511], [9.846, 2.088, 3.886], [6.292, 1.757, 7.6], [3.851, 1.233, 8.828], [8.706, 4.055, 2.612], [9.178, 8.167, 8.785], [1.163, 1.669, 8.412], [8.262, 4.079, 9.212], [6.598, 5.421, 2.52], [8.546, 6.397, 6.816], [5.074, 2.579, 2.492], [0.788, 9.03, 4.312], [2.784, 1.195, 3.711], [3.116, 10.137, 6.155], [6.779, 8.697, 7.724], [3.625, 5.108, 5.563], [6.604, 0.566, 2.29], [8.658, 5.939, 0.814], [8.843, 6.698, 3.394], [1.869, 6.675, 4.117], [9.015, 2.613, 7.416], [0.617, 7.508, 6.69], [4.215, 3.4, 7.527], [7.424, 9.313, 0.25], [1.909, 9.823, 9.797], [6.204, 7.956, 2.481], [10.172, 5.81, 8.747], [1.771, 8.366, 1.938], [2.929, 7.384, 10.0], [8.115, 9.779, 5.028], [1.184, 3.101, 6.136], [0.446, 4.177, 0.525], [6.372, 7.069, 4.773], [2.45, 2.049, 0.654], [5.885, 2.847, 9.724], [5.225, 0.722, 4.519], [3.443, 8.853, 3.943]], "Si": [[7.937, 0.289, 1.39], [5.78, 6.663, 3.336], [3.034, 5.466, 4.089], [9.482, 4.939, 9.951], [9.736, 7.012, 7.786], [2.321, 1.206, 9.442], [4.038, 6.205, 9.674], [7.908, 9.138, 8.816], [8.267, 5.601, 2.337], [1.993, 8.229, 3.534], [6.032, 1.635, 3.388], [3.634, 0.174, 4.677], [4.475, 4.896, 6.961], [0.363, 2.078, 7.031], [2.664, 8.767, 0.614], [4.999, 2.318, 8.435], [8.665, 3.245, 4.003]], "Ti": [[7.808, 2.226, 8.987], [9.639, 0.235, 4.355]]}}, "structure_relaxed_by_dft": {"cubic_cell_side_angstrom": 10.175, "positions_angstrom": {"Mg": [[2.188, 3.973, 1.155], [6.621, 6.995, 6.708], [1.426, 9.241, 6.429], [1.684, 2.714, 4.339], [5.628, 8.46, 0.755], [5.46, 4.059, 1.135], [7.115, 0.262, 6.639], [9.721, 6.188, 5.151], [7.727, 8.406, 3.633], [3.649, 1.18, 1.9], [8.001, 4.398, 6.998]], "O": [[5.454, 6.845, 9.933], [0.215, 0.662, 6.155], [6.043, 5.11, 6.862], [8.303, 1.596, 0.524], [8.33, 0.445, 8.341], [3.992, 9.528, 1.069], [3.809, 5.916, 8.045], [4.283, 6.127, 3.226], [8.826, 4.325, 5.18], [2.384, 4.235, 3.275], [3.794, 4.883, 0.4], [7.224, 2.41, 4.142], [8.952, 9.866, 2.516], [9.825, 2.077, 3.944], [6.325, 1.785, 7.592], [3.884, 1.211, 8.824], [8.75, 4.051, 2.631], [9.195, 8.166, 8.802], [1.217, 1.717, 8.388], [8.261, 4.061, 9.246], [6.618, 5.414, 2.532], [8.513, 6.369, 6.871], [5.054, 2.567, 2.47], [0.809, 9.025, 4.332], [2.757, 1.194, 3.709], [3.118, 10.127, 6.143], [6.81, 8.708, 7.731], [3.623, 5.095, 5.544], [6.591, 0.556, 2.283], [8.673, 5.923, 0.835], [8.837, 6.687, 3.424], [1.897, 6.687, 4.088], [9.036, 2.631, 7.415], [0.58, 7.482, 6.69], [4.196, 3.377, 7.518], [7.419, 9.322, 0.251], [1.906, 9.828, 9.752], [6.215, 7.951, 2.476], [0.012, 5.795, 8.776], [1.741, 8.397, 1.915], [2.871, 7.365, 9.996], [8.147, 9.768, 5.056], [1.181, 3.13, 6.115], [0.444, 4.119, 0.527], [6.376, 7.099, 4.785], [2.479, 2.053, 0.638], [5.895, 2.839, 9.708], [5.198, 0.718, 4.488], [3.435, 8.869, 3.899]], "Si": [[7.938, 0.29, 1.401], [5.803, 6.665, 3.345], [3.055, 5.475, 4.067], [9.498, 4.92, 9.976], [9.714, 6.987, 7.813], [2.344, 1.216, 9.427], [4.015, 6.225, 9.65], [7.926, 9.144, 8.832], [8.285, 5.589, 2.363], [1.989, 8.238, 3.501], [6.014, 1.636, 3.373], [3.609, 0.167, 4.66], [4.441, 4.88, 6.964], [0.387, 2.111, 7.026], [2.639, 8.765, 0.583], [5.005, 2.311, 8.419], [8.648, 3.24, 4.021]], "Ti": [[7.817, 2.23, 9.01], [9.679, 0.235, 4.393]]}}, "run_times": ["a learned potential's quench at 7 K/ps in LAMMPS, 4 melts to a run, 4 runs (400 to 402 atoms): 2,746 to 2,831 s each on 4 vCPUs (Intel Xeon).", "a learned potential's quench of 6 small cells in LAMMPS (79 atoms): 160 s on 4 vCPUs (Intel Xeon).", "r²SCAN relaxation, 6 runs (79 to 81 atoms): 38 to 97 s each on 16 vCPUs (Intel Xeon).", "r²SCAN single point, 6 runs (79 to 81 atoms): 6 to 13 s each on 16 vCPUs (AMD EPYC, Intel Xeon).", "HSE06 single point, 6 runs (79 to 81 atoms): 16 to 26 s each on 16 vCPUs (AMD EPYC, Intel Xeon)."]}